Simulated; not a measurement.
{"series": "Adsorption of TiCl4 on metals with adsorbed O", "what_changes": "the metal, with its usual cover of O", "about": "These values are gathered from the members' own records, and the series may have further members that aren't given here. A pair of members is compared in the methods that have both. The methods disagree on it if two put it in opposite orders, each by more than any stated margin, and it's otherwise too close to tell if one is within that margin. Signs are counted likewise. A percentage is null where the mean size is within the margin. Agreement between methods doesn't show that they're right.", "quantities": [{"quantity": "adsorption energy, in eV", "methods_and_checks": ["Plane-wave PAW DFT, with one adsorbate in a periodic slab's cell. A learned potential proposed the poses, r²SCAN+rVV10 relaxed the best, and the other functionals took its lowest structure, which they relaxed again on metals and left as it was elsewhere, so another form may be lower in them. Each value is for the lowest structure found in which the adsorbate stays whole, counted from the clean slab and the free adsorbate, and is negative for binding. A member that reacted in every start, or in effect in its lowest structure, is missing. Reactions weren't searched for and no barrier was calculated, so a member with no remark on a lower product may be only metastable too. Members can also differ in their cell, as each one's coverage shows, and unlike surfaces in their slab's thickness and in how fully they're ended."], "members": [{"member": "Mo(110), with half a layer of O in threefold hollows (2×1)", "note": "0.9 per nm²; Ti bonded to the surface's O at 2.02 Å, with 1 Ti–Cl bond much stretched; the search also met a lower product of a reaction, at -3.24 eV in r²SCAN+rVV10; its class is unchecked against measurements; its own record has a doubt", "r²SCAN+rVV10": -2.1, "rev-vdW-DF2": -1.75, "vdW-DF2": -1.15}, {"member": "Ru(0001), with a quarter layer of O in hcp hollows (2×2)", "note": "1.0 per nm²; Ti bonded to the surface's O at 1.71 Å, with 1 Ti–Cl bond much stretched, with 2 Ru–O bonds of the slab opened; the search also met a lower product of a reaction, at -3.48 eV in r²SCAN+rVV10; its class is unchecked against measurements; its own record has a doubt", "r²SCAN+rVV10": -2.87, "rev-vdW-DF2": -2.47, "vdW-DF2": -1.59}, {"member": "W(110), with half a layer of O in threefold hollows (2×1)", "note": "0.9 per nm²; Ti bonded to the surface's O at 2.06 Å, with 1 Ti–Cl bond much stretched; the search also met a lower product of a reaction, at -2.61 eV in r²SCAN+rVV10; its class is unchecked against measurements; its own record has a doubt", "r²SCAN+rVV10": -1.64, "rev-vdW-DF2": -1.33}, {"member": "Ir(111), with a quarter layer of O in fcc hollows (2×2)", "note": "1.0 per nm²; Ti bonded to the surface's O at 1.71 Å, with 2 Ir–O bonds of the slab opened, in effect an addition, in which the metal has largely pulled an O out of the surface; its class is unchecked against measurements", "r²SCAN+rVV10": -2.62, "rev-vdW-DF2": -2.21, "vdW-DF2": -1.26}, {"member": "Pt(111), with a quarter layer of O in fcc hollows (2×2)", "note": "0.9 per nm²; Ti bonded to the surface's O at 1.71 Å, with 2 Pt–O bonds of the slab opened; its class is unchecked against measurements; its own record has a doubt", "r²SCAN+rVV10": -2.19, "rev-vdW-DF2": -1.81, "vdW-DF2": -1.07}], "agreement": {"margin": 0.05, "all methods": {"on_each_member's_sign": {"agree": 5, "disagree": 0}, "on_each_pair's_order": {"agree": 9, "disagree": 1}}, "rev-vdW-DF2 against r²SCAN+rVV10": {"on_each_member's_sign": {"agree": 5, "disagree": 0}, "on_each_pair's_order": {"agree": 10, "disagree": 0}, "mean_difference": 0.37, "mean_absolute_difference_as_percent_of_the_mean_size": 16.2, "mean_absolute_difference_in_changes_between_members_as_percent_of_their_mean_size": 8.4}, "vdW-DF2 against r²SCAN+rVV10": {"on_each_member's_sign": {"agree": 4, "disagree": 0}, "on_each_pair's_order": {"agree": 5, "disagree": 1}, "mean_difference": 1.18, "mean_absolute_difference_as_percent_of_the_mean_size": 48.2, "mean_absolute_difference_in_changes_between_members_as_percent_of_their_mean_size": 50.7}}}]}